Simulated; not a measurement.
{"subject": "The ideal tensile strength of the Σ5 (210)[001] symmetric tilt boundary of Cu (fcc), with Sc in place of Cu", "series": ["Tensile strength of the Σ5 (210)[001] symmetric tilt boundary of Cu (fcc) with guests, at 7.0 atoms per nm²", "Tensile strength of grain boundaries of Cu (fcc) with Sc"], "method": "Plane-wave PAW DFT in VASP 6.6.1 (our patched build, which its runs name), at 0 K, without vibrations or spin–orbit coupling. A periodic bicrystal is stretched along its boundaries' normal, with its width held at the bulk's and no shear strain, and its atoms are relaxed at each step. The strength is the highest normal stress on that path. r²SCAN, PBEsol and RPBE each have a path of their own, on their own lattice and with their own random shaking. The cell is too small for a crack or a dislocation to start locally, so this is an ideal strength, far above a real one. The cell has 30 sites, is 3.6 Å across at its narrowest, and has two equivalent boundaries about 12 Å apart. Their starting form was proposed by a search on potentials, relaxed by DFT in our DFT code, and scaled to VASP's lattice. Strains count from that clean cell's height. Each boundary has one Sc atom for every 0.14 nm², started at the site that was lowest for it in a wider cell, though another may be lower at this coverage. Whether so much would gather there isn't tested. A large guest's path starts compressed, and that of a small one on a site may start stretched. The clean boundary is pulled in the same cell, which may be wider than its smallest repeat, and so weaker. The steps are of 3% strain, until the stress has fallen by a fifth, or for three steps after its highest. A bicrystal goes on past such a fall while it has slid more than it has opened, and for up to six steps after its highest while its stress is rising again. Two more, of 1.5% and 0.75%, then start from the highest point so far, and from any earlier peak that it fell a fifth from. Each step's start is shaken by 0.02 Å, and relaxed without symmetry, by an optimiser of ours, to 0.008 eV/Å, or until its stress is 30% under the highest. So a stress that is marked as not fully relaxed shows only where we stopped, and might have fallen to nothing. No test for saddles follows, and the highest point usually lies slightly past an instability. The datasets are Cu and Sc_sv, the cutoff is 450 eV, and the Gaussian smearing is 0.15 eV. The bicrystal's mesh is 9×7×1. Stresses are corrected for the basis's own (Pulay) stress, which was found from the bulk's energies, and is +0.9 GPa in r²SCAN. The k-points that are listed for the lattice's runs are counted before the crystal's symmetry reduced them. The paths have no spin. r²SCAN's highest point is also solved from a start with parallel moments on its transition metals, though a rough first run in PBEsol can remove weak ones.", "known_errors": "In our tests, other shaking and a finer k-mesh changed 15 strengths of six boundaries by a median 2%, but one by over 10% (Cu with Bi), and moved Cu's stresses before the peak by up to 9% of its strength, and Al's by about 5%. Merely rerunning an Ir boundary that rearranges changed its strength by up to 12%. Doubling the cell's narrow side lowered the strength of Mo's Σ5 (310) by 11%, and made the Σ3 (111) of Mo and W give way sooner too, but didn't change that of NiAl's Σ5 (310). A second code, our DFT code, with the unstretched cell's height and shear relaxed, gave seven r²SCAN strengths from 5% lower to 0.5% higher. ", "lab_check": "This sort passed its lab check, of the sign of a guest's effect in metals, but with no margin. By the median of two or three boundaries, r²SCAN had the right sign for 36 of 37 pairs of guest and metal that mechanical tests find embrittled, and for 4 of 6 that they find strengthened. Three of those six changes are within 2% of zero, and it wrongly has Th weaken Ir by about 30%. Two more pairs had too few values. Most of the measurements are loose, and the strengths' sizes are unchecked.", "doubts": ["Some of these results are doubtful; see the notes after them."], "the_clean_boundary": {"strain_percent_and_stress_GPa": {"r²SCAN": [[0.0, 0.1], [3.0, 5.1], [6.0, 9.4], [9.0, 12.8], [12.0, 15.6], [15.0, 17.8], [16.5, 18.8], [17.25, 19.2], [18.0, 10.7, "not fully relaxed"]], "PBEsol": [[0.0, 0.2], [3.0, 5.4], [6.0, 9.8], [9.0, 13.3], [12.0, 16.2], [15.0, 18.5], [18.0, 20.2], [21.0, 21.4], [21.75, 14.6, "not fully relaxed"], [22.5, 15.1, "not fully relaxed"], [24.0, 14.5, "not fully relaxed"]], "RPBE": [[0.0, -0.2], [3.0, 3.8], [6.0, 7.1], [9.0, 9.7], [12.0, 11.7], [15.0, 13.4], [18.0, 14.8], [18.75, 9.6, "not fully relaxed"], [19.5, 9.9, "not fully relaxed"], [21.0, 9.8, "not fully relaxed"]]}, "strength_GPa": {"r²SCAN": 19.2, "PBEsol": 21.4, "RPBE": 14.8}, "r²SCAN_at_the_highest_stress": {"mean_sideways_stress_GPa": 13.2, "shear_stress_on_the_plane_GPa": 0.0}, "r²SCAN_structures": {"most_stretched_bond": {"atoms": "Cu–Cu", "length_A": {"at_0_percent": 2.66, "at_the_highest_stress": 3.28}, "its_nearer_atom_from_a_boundary_A": 0.0}, "roomiest_hole": {"at_0_percent": {"radius_to_the_nearest_nucleus_A": 2.0, "that_atom's_first_distance_from_a_boundary_A": 2}, "at_the_highest_stress": {"radius_to_the_nearest_nucleus_A": 2.3, "that_atom's_first_distance_from_a_boundary_A": 0}, "at_18_percent_not_fully_relaxed": {"radius_to_the_nearest_nucleus_A": 2.9, "that_atom's_first_distance_from_a_boundary_A": 2}}, "largest_sideways_slip_between_neighbours_A": {"at_the_highest_stress": 0.1, "at_18_percent_not_fully_relaxed": 0.7}}}, "the_boundary_with_Sc": {"strain_percent_and_stress_GPa": {"r²SCAN": [[0.0, -3.2], [3.0, 3.0], [6.0, 8.1], [9.0, 10.3], [12.0, 10.2], [15.0, 10.9], [18.0, 12.1], [21.0, 12.9], [22.5, 13.0], [23.25, 13.0], [24.0, 12.5], [27.0, 11.1], [30.0, 7.2, "not fully relaxed"]], "PBEsol": [[0.0, -2.9], [3.0, 3.4], [6.0, 8.7], [9.0, 11.4], [12.0, 12.5], [15.0, 12.7], [18.0, 13.0], [18.75, 13.0], [19.5, 11.2], [21.0, 8.7, "not fully relaxed"]], "RPBE": [[0.0, -2.0], [3.0, 2.8], [6.0, 6.8], [9.0, 8.5], [12.0, 8.1], [15.0, 9.0], [18.0, 10.0], [21.0, 10.5], [22.5, 10.6], [23.25, 10.5], [24.0, 10.2], [27.0, 8.8], [30.0, 6.5, "not fully relaxed"]]}, "last_stress_before_it_first_gave_way_GPa": {"r²SCAN": 10.3, "RPBE": 8.5}, "strength_GPa": {"r²SCAN": 13.0, "PBEsol": 13.0, "RPBE": 10.6}, "r²SCAN_at_the_highest_stress": {"mean_sideways_stress_GPa": 9.6, "shear_stress_on_the_plane_GPa": 0.0}, "r²SCAN_structures": {"most_stretched_bond": {"atoms": "Cu–Cu", "length_A": {"at_0_percent": 2.41, "at_the_highest_stress": 4.19}, "its_nearer_atom_from_a_boundary_A": 1.2}, "roomiest_hole": {"at_0_percent": {"radius_to_the_nearest_nucleus_A": 1.8, "that_atom's_first_distance_from_a_boundary_A": 1}, "at_the_highest_stress": {"radius_to_the_nearest_nucleus_A": 2.3, "that_atom's_first_distance_from_a_boundary_A": 3}, "at_30_percent_not_fully_relaxed": {"radius_to_the_nearest_nucleus_A": 2.9, "that_atom's_first_distance_from_a_boundary_A": 1}}, "largest_sideways_slip_between_neighbours_A": {"at_the_highest_stress": 0.9, "at_30_percent_not_fully_relaxed": 2.0}}}, "result": {"strength_GPa": {"r²SCAN": 13.0, "PBEsol": 13.0, "RPBE": 10.6}, "change_from_the_clean_boundary_percent": {"r²SCAN": -32.0, "PBEsol": -39.2, "RPBE": -28.5}, "agreement": "The methods span 19% of the highest strength. In r²SCAN, PBEsol and RPBE it's weaker than the clean boundary. In r²SCAN and RPBE a boundary rearranged before its highest stress, so that comparison is less sure. In r²SCAN and RPBE that strength is of parted grains that only the guests hold. The boundary had first given way at no less than 10.3 GPa in r²SCAN and 8.5 GPa in RPBE."}, "structure": {"about": "The bicrystal at its highest stress, relaxed in r²SCAN, in Cartesian Å. Its boundaries began near 0.5 and 0.0 of its height.", "cell": [[3.583, 0.0, 0.0], [-1.791, 4.006, 0.0], [0.0, 0.0, 30.3]], "atoms": ["Cu -0.89 3.88 0.79", "Cu 0.90 2.28 1.88", "Cu 2.69 0.68 2.65", "Cu -0.90 3.12 3.50", "Cu 0.90 1.53 4.39", "Cu 0.89 3.96 5.25", "Cu -0.90 2.37 6.10", "Cu 0.90 0.79 6.97", "Cu 0.90 3.22 7.83", "Cu 2.69 1.64 8.68", "Cu 0.89 0.04 9.55", "Cu 0.89 2.47 10.47", "Cu 2.68 0.86 11.18", "Cu 0.89 1.73 14.59", "Cu 2.70 0.12 15.94", "Cu 0.91 1.72 17.03", "Cu -0.88 3.32 17.80", "Cu 2.70 0.89 18.65", "Cu 0.91 2.47 19.54", "Cu 0.91 0.05 20.40", "Cu 2.70 1.63 21.25", "Cu 0.91 3.21 22.12", "Cu 0.91 0.79 22.98", "Cu -0.88 2.36 23.83", "Cu 0.91 3.97 24.70", "Cu 0.91 1.54 25.62", "Cu -0.88 3.15 26.33", "Cu 0.92 2.27 29.74", "Sc -0.90 3.29 12.86", "Sc 2.71 0.71 28.01"]}, "notes_on_the_results": {"doubts": ["At its highest point in PBEsol the fixed cell also bears a shear stress, of up to 11% of its strength, so grains that were free to slide might give another value.", "In r²SCAN and RPBE, the boundary with Sc had parted by its highest stress, with no bond left between the grains' own atoms, so that stress is what the guest's own bonds bear across the gap, and not what the intact boundary bore."]}, "run_times": ["r²SCAN stresses of the perfect crystal, for its lattice, in VASP (1 atoms): 138 s on 16 vCPUs (AMD EPYC).", "PBEsol stresses of the perfect crystal, for its lattice, in VASP (1 atoms): 50 s on 16 vCPUs (AMD EPYC).", "RPBE stresses of the perfect crystal, for its lattice, in VASP (1 atoms): 86 s on 16 vCPUs (AMD EPYC).", "r²SCAN relaxation in VASP, 22 runs (30 atoms): 1,199 to 8,156 s each on 32 vCPUs (AMD EPYC, Intel Xeon).", "r²SCAN single point from other starting moments in VASP (30 atoms): 1,397 s on 32 vCPUs (AMD EPYC).", "PBEsol relaxation in VASP, 21 runs (30 atoms): 342 to 5,021 s each on 32 vCPUs (AMD EPYC, Intel Xeon).", "RPBE relaxation in VASP, 23 runs (30 atoms): 472 to 2,937 s each on 32 vCPUs (AMD EPYC, Intel Xeon)."]}